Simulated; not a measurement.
{"reaction": "MoOF4 + Si(NH2)4 → MoO(NHSi(NH2)3)F3 + HF", "site": "Si(NH2)4 stands for an amino group. The surface is silicon nitride.", "what": "Exchange. It breaks Mo–F and H–N, and makes Mo–N and H–F.", "about": "In area-selective deposition, unwanted growth often starts at a few sites or flaws of the surface that should stay bare. This is one first reaction at such a site, of a precursor, a fragment of one, an inhibitor, a co-reactant or a by-product. The second reactant is a small molecule that stands for one site of a surface, and its other groups only cap the bonds that would go on into the solid. It's free in the gas, so it lacks the solid's stiffness, crowding and neighbouring sites, and a cap that bends round and binds can set a value or a trend. Each molecule is taken as a monomer, though some dimerise, as many of Al's do. The entropies and rates are those of two free molecules, so they don't give a chance of sticking to a surface. The reaction was listed by rule, so the same pair may react faster in another way, and its molecules may never have been made. A complex may be held by a cap, and needn't be the lowest. Formulas show which atoms were joined at the start, and no multiple bonds.", "method": {"program": "PySCF 2.15.1, in Gaussian basis sets with density fitting. Elements beyond Kr have scalar-relativistic core potentials, and lighter ones no relativity.", "search": "The learned potential OrbMol-v2 searched each molecule's shapes, conformers and spins. It sought the path from random guesses with the bonds half made, and by drawing the free molecules together, and followed each saddle down on both sides. Isomers of one complex are taken to interconvert freely.", "structures": "The lowest few forms of each molecule and the lowest path's saddles were relaxed in ωB97X-D3(BJ), in def2-TZVP with def2-SVP on C and H. So were that path's intermediates, and the reactants' complex and the deepest one where the potential binds them by over 34 kJ/mol, in one whole spin. That functional also gave the harmonic vibrations (by finite differences), the dipoles, the Mayer bond orders and the Hirshfeld charges, whose free atoms are spherical, spin-restricted Hartree–Fock ones. A structure that is marked as repeated is ωB97X-V's instead, as are its vibrations.", "energies": "Single points on those structures in def2-TZVPD, with no counterpoise correction. ωB97M-V is the main method, and each molecule has the spin that is lowest in it. Open shells are unrestricted, and so is a singlet saddle, pair's complex or molecule with a partly filled d shell, where ωB97X-D3(BJ) finds that lower. Those states were tested for stability only in that functional, from which the others start. The d⁰ molecules of Cr, Ru and Os were tested too, unless a doubt says otherwise, but are taken as open shells only where all four functionals prefer that by 8 kJ/mol or more, since exact exchange favours it. Other singlet molecules are restricted and untested. r²SCAN has no exact exchange, and usually puts barriers too low. Spin–orbit coupling is left out, but for the levels of free O, OH and halogen atoms, which are from separate first-order PBE0 runs in our DFT code.", "CCSD(T)": "On restricted Hartree–Fock orbitals with a frozen core, in def2-TZVPP, plus MP2's change on going to def2-QZVPP. It isn't extrapolated to a complete basis. Transition metals' outer s and p shells, and the d shells of Ga to Br and In to I, are correlated in these valence bases with no counterpoise correction, which overbinds their saddles and complexes (by up to 26 kJ/mol, or 39%, in a few tests in MP2).", "thermal_terms": "Ideal gases at 1 bar, of rigid rotors with unscaled harmonic vibrations, each in one conformer. The entropy of modes under about 100 cm⁻¹ is damped by Grimme's formula. All the methods share these terms.", "rates": "Transition-state theory from the free reactants over each saddle, with Eckart's tunnelling. That is in series with their meeting, as hard spheres 5 Å across, and with the products' parting, by detailed balance with such a meeting (or for a single product, with its falling apart at kT/h). They're forward rates, in the limit of high pressure, with any complex in a steady state. An error of 10 kJ/mol changes one eightfold at 300 °C. The shared entropies' error can be tenfold too, and isn't in the spread."}, "known_errors": ["Against measurements on small molecules, ωB97M-V missed three of our five marks. Its reaction enthalpies are off by 7 kJ/mol on average (8%) in 27 cases with no transition metal, which passed, and by 20 (24%) in 14 with one, which missed. Its 16 rates of abstraction are off threefold on average, which passed. Its 12 other rates are off twentyfold, and their changes between like cases by 106%, which missed. The worst are its only two of transition metals: Ti(NMe2)4 with NH3 is ten million times too slow, for no known reason, and Fe(CO)4 with H2, which changes spin, 20,000 times too fast. Its 20 activation energies are off by 7 kJ/mol (42%), which missed. In that order CCSD(T), which lacks that Ti case, is off by 6%, 16%, elevenfold, eightfold and 21%. Four more cases have no calculated rate. Nearly all the rates are of silanes and germanes, and none is of Mo, W, Ru, Rh or Ir, nor of an exchange between centres, a silylation, an addition to an oxo or a transfer of O.", "In 47 random cases with a rate, most of them small, a separate search from other random starts gave one over ten times higher in 1 (2%), by 300,000 times, and over ten times lower in 2.", "DFT refines only the potential's lowest saddle for a stage, unless that fails. ", "No site's model was checked against a measurement on a surface. So a small difference between two sites may be chance."], "molecules": {"MoOF4": {"spin": "singlet", "reacting_bonds": ["Mo–F 1.84 Å, order 0.90"], "charges_e": ["Mo +1.13"], "dipole_D": 0.24, "symmetry_number": 4}, "Si(NH2)4": {"spin": "singlet", "reacting_bonds": ["H–N 1.01 Å, order 0.95"], "dipole_D": 0.01, "symmetry_number": 4}, "MoO(NHSi(NH2)3)F3": {"repeated": "So it was repeated in ωB97X-V, which gave any structure and vibrations here. ", "spin": "singlet", "reacting_bonds": ["Mo–N 1.93 Å, order 1.10"], "charges_e": ["Mo +0.99"], "dipole_D": 6.78, "symmetry_number": 1}, "HF": {"spin": "singlet", "reacting_bonds": ["H–F 0.93 Å, order 0.97"], "dipole_D": 1.9, "symmetry_number": 1}}, "reaction_enthalpy_at_298_K_kJ_mol": {"ωB97M-V": -17.3, "PW6B95-D3(BJ)": -25.7, "PBE0-D3(BJ)": -22.9, "r²SCAN-D4": -8.8, "CCSD(T)": -35.0, "range": "26.2 kJ/mol, 119% of their mean size", "signs": "agree"}, "of_which_zero_point_kJ_mol": -5.9, "reaction_entropy_at_298_K_J_mol_K": -21.6, "ωB97M-V_reaction_free_energy_at_1_bar_kJ_mol": {"100 °C": -8.8, "200 °C": -6.2, "300 °C": -3.6, "400 °C": -1.1}, "paths": [{"whole_spin": "singlet", "tries": 224, "path": "The lowest that one search found. A lower one may exist.", "another_search": "Those tries were in two searches, and the other's path is 3.4 powers of ten slower at 300 °C in ωB97M-V.", "stages": [{"saddle_between": "the reactants' complex and the products' complex, by descents on the potential, whose saddle is like this one", "imaginary_mode_cm-1": "574i", "enthalpy_over_the_free_reactants_at_298_K_kJ_mol": {"ωB97M-V": 18.4, "PW6B95-D3(BJ)": 19.3, "PBE0-D3(BJ)": 13.6, "r²SCAN-D4": 15.1, "range": "5.7 kJ/mol, 34% of their mean size", "signs": "agree"}, "of_which_zero_point_kJ_mol": -8.4, "entropy_at_298_K_J_mol_K": -151.1, "parting": ["Mo–F 2.33 Å, order 0.37", "H–N 1.34 Å, order 0.34"], "forming": ["Mo–N 2.05 Å, order 0.82", "H–F 1.11 Å, order 0.56"], "charge_on_the_first_reactants_atoms_e": -0.11, "structure_Å": "Mo 0.00 0.00 0.00; F -1.72 1.57 -0.02; F -1.07 -0.84 -1.23; F 0.66 1.17 -1.27; F -0.99 -0.68 1.40; O 1.34 -0.93 0.19; N 1.22 3.85 -0.20; H 0.88 4.78 -0.02; H 0.95 3.51 -1.11; Si 1.55 2.79 1.08; N 1.57 3.56 2.61; H 2.43 3.96 2.95; H 0.76 4.01 3.00; N 0.24 1.59 1.27; H -0.94 1.89 0.71; H 0.12 1.31 2.24; N 3.01 1.99 0.78; H 3.30 1.13 1.22; H 3.60 2.25 0.00"}], "lowest_complexes_found": [{"what": "the reactants' complex", "enthalpy_over_the_free_reactants_at_298_K_kJ_mol": {"ωB97M-V": -99.0, "PW6B95-D3(BJ)": -97.8, "PBE0-D3(BJ)": -95.6, "r²SCAN-D4": -97.1, "range": "3.4 kJ/mol, 3% of their mean size", "signs": "agree"}, "entropy_at_298_K_J_mol_K": -156.6, "parting": ["Mo–F 1.85 Å, order 0.90", "H–N 1.02 Å, order 0.92"], "forming": ["Mo–N 2.40 Å, order 0.42", "H–F 2.52 Å, order 0.00"], "charge_on_the_first_reactants_atoms_e": -0.15}]}], "rates": {"°C": [100, 200, 300, 400], "log10_rate_constant_cm3_per_molecule_and_s": {"ωB97M-V": [-16.9, -16.3, -15.9, -15.6], "PW6B95-D3(BJ)": [-17.0, -16.4, -16.0, -15.7], "PBE0-D3(BJ)": [-16.2, -15.8, -15.5, -15.2], "r²SCAN-D4": [-16.4, -15.9, -15.6, -15.3], "range": [0.8, 0.6, 0.5, 0.5]}, "ωB97M-V_log10_chance_per_collision": [-7.3, -6.8, -6.4, -6.2], "ωB97M-V_limited_at_300_°C_by": "a saddle", "ωB97M-V_tunnelling_factor_at_the_highest_saddle": [1.3, 1.2, 1.1, 1.1]}, "doubts": ["Some of these results are doubtful; see the notes after them."], "notes_on_the_results": {"doubts": ["In the product the new group has bent back and binds the metal again (Mo–N 2.46 Å, order 0.35), which lowers its enthalpy and entropy. A surface may not allow that, unless it's by a neighbouring group of the site itself.", "On the potential the singlet saddle's descent towards the products stops in a strained form, about 21 kJ/mol over them. The way between the two wasn't sought, so the barrier may be higher."]}, "run_times": ["search over shapes, conformers and spins, with the learned potential OrbMol-v2, 4 runs (2 to 17 atoms): 12 to 93 s each on 4 vCPUs (AMD EPYC).", "ωB97X-D3(BJ) relaxations and vibrations, and single points in four functionals, in PySCF, 2 runs (6 to 13 atoms): 175 to 249 s each on 8 vCPUs (AMD EPYC).", "ωB97X-D3(BJ) relaxations and vibrations, and single points in four functionals, in PySCF (17 atoms): 1,639 s on 16 vCPUs (AMD EPYC).", "ωB97X-D3(BJ) relaxations and vibrations, and single points in four functionals, in PySCF (2 atoms): 10 s on 4 vCPUs (AMD EPYC).", "search for a reaction's path, with the learned potential OrbMol-v2, 2 runs (19 atoms): 500 to 746 s each on 16 vCPUs (AMD EPYC, Intel Xeon).", "ωB97X-D3(BJ) saddle search and vibrations, and single points in four functionals, in PySCF, 2 runs (19 atoms): 1,961 to 2,059 s each on 16 vCPUs (AMD EPYC).", "ωB97X-D3(BJ) relaxation of a complex, its vibrations, and single points in four functionals, in PySCF, 2 runs (19 atoms): 2,778 to 2,997 s each on 16 vCPUs (AMD EPYC).", "CCSD(T) in a triple-zeta basis, and MP2 in that and a quadruple-zeta one, in PySCF, 2 runs (6 to 13 atoms): 485 to 657 s each on 8 vCPUs (AMD EPYC).", "ωB97X-V relaxations and vibrations, and single points in four functionals, in PySCF (17 atoms): 1,751 s on 32 vCPUs (Intel Xeon).", "CCSD(T) in a triple-zeta basis, and MP2 in that and a quadruple-zeta one, in PySCF (17 atoms): 8,493 s on 32 vCPUs (AMD EPYC).", "CCSD(T) in a triple-zeta basis, and MP2 in that and a quadruple-zeta one, in PySCF (2 atoms): 4 s on 4 vCPUs (AMD EPYC)."]}